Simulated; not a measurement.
{"reaction": "Ru(CH3)Cp(CO)2 + CH3 → Ru(CH2)Cp(CO)2 + CH4", "what": "Abstraction in the gas: CH3 takes H from C.", "abbreviations": {"Cp": "cyclopentadienyl, C5H5"}, "about": "One reaction of two uncharged molecules in the gas. The first is a precursor for atomic layer or chemical vapour deposition, a fragment of one or the product of its earlier exchanges, and the other a co-reactant, etchant, by-product or radical that it may meet. Such reactions run where doses overlap, and are only analogues of those on a surface. The reaction was listed by rule, so the same pair may react faster in another way, and its molecules may never have been made. Each is taken as a monomer, though some, such as BH3 and many of Al's, dimerise. Formulas show which atoms are joined, and no multiple bonds.", "method": {"program": "PySCF 2.15.1, in Gaussian basis sets with density fitting. Elements beyond Kr have scalar-relativistic core potentials, and lighter ones no relativity.", "search": "The learned potential OrbMol-v2 searched each molecule's shapes, conformers and spins. It sought the path from random guesses with the bonds half made, and by drawing the free molecules together, and followed each saddle down on both sides. Isomers of one complex are taken to interconvert freely.", "structures": "The lowest few forms of each molecule and the lowest path's saddles were relaxed in ωB97X-D3(BJ), in def2-TZVP with def2-SVP on C and H. So were that path's intermediates, and the reactants' complex and the deepest one where the potential binds them by over 34 kJ/mol, in one whole spin. That functional also gave the harmonic vibrations (by finite differences), the dipoles, the Mayer bond orders and the Hirshfeld charges, whose free atoms are spherical, spin-restricted Hartree–Fock ones.", "energies": "Single points on those structures in def2-TZVPD, with no counterpoise correction. ωB97M-V is the main method, and each molecule has the spin that is lowest in it. Open shells are unrestricted, and so is a singlet saddle, pair's complex or molecule with a partly filled d shell, where ωB97X-D3(BJ) finds that lower. Those states were tested for stability only in that functional, from which the others start. The d⁰ molecules of Cr, Ru and Os were tested too, unless a doubt says otherwise, but are taken as open shells only where all four functionals prefer that by 8 kJ/mol or more, since exact exchange favours it. Other singlet molecules are restricted and untested. r²SCAN has no exact exchange, and usually puts barriers too low. Spin–orbit coupling is left out, but for the levels of free O, OH and halogen atoms, which are from separate first-order PBE0 runs in our DFT code.", "thermal_terms": "Ideal gases at 1 bar, of rigid rotors with unscaled harmonic vibrations, each in one conformer. The entropy of modes under about 100 cm⁻¹ is damped by Grimme's formula. All the methods share these terms.", "rates": "Transition-state theory from the free reactants over each saddle, with Eckart's tunnelling. That is in series with their meeting, as hard spheres 5 Å across, and with the products' parting, by detailed balance with such a meeting (or for a single product, with its falling apart at kT/h). They're forward rates, in the limit of high pressure, with any complex in a steady state. An error of 10 kJ/mol changes one eightfold at 300 °C. The shared entropies' error can be tenfold too, and isn't in the spread."}, "known_errors": ["Against measurements on small molecules, ωB97M-V missed three of our five marks. Its reaction enthalpies are off by 7 kJ/mol on average (8%) in 27 cases with no transition metal, which passed, and by 20 (24%) in 14 with one, which missed. Its 16 rates of abstraction are off threefold on average, which passed. Its 12 other rates are off twentyfold, and their changes between like cases by 106%, which missed. The worst are its only two of transition metals: Ti(NMe2)4 with NH3 is ten million times too slow, for no known reason, and Fe(CO)4 with H2, which changes spin, 20,000 times too fast. Its 20 activation energies are off by 7 kJ/mol (42%), which missed. In that order CCSD(T), which lacks that Ti case, is off by 6%, 16%, elevenfold, eightfold and 21%. Four more cases have no calculated rate. Nearly all the rates are of silanes and germanes, and none is of Mo, W, Ru, Rh or Ir, nor of an exchange between centres, a silylation, an addition to an oxo or a transfer of O.", "In 47 random cases with a rate, most of them small, a separate search from other random starts gave one over ten times higher in 1 (2%), by 300,000 times, and over ten times lower in 2.", "DFT refines only the potential's lowest saddle for a stage, unless that fails. "], "molecules": {"Ru(CH3)Cp(CO)2": {"spin": "singlet", "reacting_bonds": ["C–H 1.10 Å, order 0.96"], "charges_e": ["Ru +0.33", "C -0.25"], "dipole_D": 3.07, "symmetry_number": 1}, "CH3": {"spin": "doublet", "dipole_D": 0.0, "symmetry_number": 6}, "Ru(CH2)Cp(CO)2": {"spin": "doublet", "charges_e": ["Ru +0.33"], "dipole_D": 3.18, "symmetry_number": 1}, "CH4": {"spin": "singlet", "reacting_bonds": ["C–H 1.10 Å, order 1.00"], "dipole_D": 0.0, "symmetry_number": 12}}, "reaction_enthalpy_at_298_K_kJ_mol": {"ωB97M-V": -22.9, "PW6B95-D3(BJ)": -26.0, "PBE0-D3(BJ)": -23.7, "r²SCAN-D4": -22.9, "range": "3.1 kJ/mol, 13% of their mean size", "signs": "agree"}, "of_which_zero_point_kJ_mol": 2.3, "reaction_entropy_at_298_K_J_mol_K": 7.0, "ωB97M-V_reaction_free_energy_at_1_bar_kJ_mol": {"100 °C": -25.4, "200 °C": -25.9, "300 °C": -26.4, "400 °C": -26.8}, "paths": [{"whole_spin": "doublet", "tries": 224, "path": "The lowest found. A lower one may exist.", "stages": [{"saddle_between": "the reactants' complex and the products' complex, by descents on the potential, whose saddle is like this one", "imaginary_mode_cm-1": "1746i", "enthalpy_over_the_free_reactants_at_298_K_kJ_mol": {"ωB97M-V": 44.2, "PW6B95-D3(BJ)": 34.5, "PBE0-D3(BJ)": 29.8, "r²SCAN-D4": 30.1, "range": "14.4 kJ/mol, 42% of their mean size", "signs": "agree"}, "of_which_zero_point_kJ_mol": -2.5, "entropy_at_298_K_J_mol_K": -134.4, "parting": ["C–H 1.30 Å, order 0.56"], "forming": ["C–H 1.40 Å, order 0.50"], "charge_on_the_first_reactants_atoms_e": 0.05, "spin_on_them": 0.49, "structure_Å": "Ru 0.00 0.00 0.00; C 1.11 -1.16 -1.34; H 0.51 -1.53 -2.19; H 2.06 -0.76 -1.71; H 1.46 -2.24 -0.71; C -1.36 -0.14 1.79; H -1.15 0.36 2.74; C -0.94 -1.47 1.42; H -0.36 -2.16 2.04; C -1.44 -1.73 0.12; H -1.28 -2.65 -0.45; C -2.14 -0.58 -0.34; H -2.66 -0.48 -1.29; C -2.10 0.40 0.72; H -2.56 1.39 0.69; C 0.23 1.41 -1.20; O 0.35 2.27 -1.95; C 1.62 0.38 0.85; O 2.61 0.58 1.38; C 1.88 -3.39 -0.03; H 0.97 -3.96 0.19; H 2.57 -3.91 -0.70; H 2.37 -2.99 0.88"}], "lowest_complexes_found": [{"what": "the reactants' complex", "enthalpy_over_the_free_reactants_at_298_K_kJ_mol": {"ωB97M-V": -1.1, "PW6B95-D3(BJ)": -1.9, "PBE0-D3(BJ)": -2.3, "r²SCAN-D4": -1.4, "range": "1.2 kJ/mol, of values near zero", "signs": "too near zero to tell"}, "entropy_at_298_K_J_mol_K": -97.5, "parting": ["C–H 1.10 Å, order 0.96"], "forming": ["C–H 2.82 Å, order 0.00"], "charge_on_the_first_reactants_atoms_e": -0.01, "spin_on_them": 0.04}]}], "rates": {"°C": [100, 200, 300, 400], "log10_rate_constant_cm3_per_molecule_and_s": {"ωB97M-V": [-18.7, -17.7, -17.0, -16.4], "PW6B95-D3(BJ)": [-17.4, -16.7, -16.1, -15.7], "PBE0-D3(BJ)": [-16.8, -16.2, -15.7, -15.3], "r²SCAN-D4": [-16.8, -16.2, -15.7, -15.3], "range": [1.9, 1.5, 1.3, 1.1]}, "ωB97M-V_log10_chance_per_collision": [-9.5, -8.6, -7.9, -7.3], "ωB97M-V_limited_at_300_°C_by": "a saddle", "ωB97M-V_tunnelling_factor_at_the_highest_saddle": [9.9, 3.8, 2.4, 1.9]}, "run_times": ["search over shapes, conformers and spins, with the learned potential OrbMol-v2, 4 runs (4 to 19 atoms): 9 to 166 s each on 4 vCPUs (AMD EPYC, Intel Xeon).", "ωB97X-D3(BJ) relaxations and vibrations, and single points in four functionals, in PySCF, 2 runs (18 to 19 atoms): 2,323 to 2,860 s each on 8 vCPUs (AMD EPYC, Intel Xeon).", "ωB97X-D3(BJ) relaxations and vibrations, and single points in four functionals, in PySCF, 2 runs (4 to 5 atoms): 15 to 17 s each on 4 vCPUs (AMD EPYC).", "search for a reaction's path, with the learned potential OrbMol-v2, 2 runs (23 atoms): 512 to 841 s each on 16 vCPUs (AMD EPYC, Intel Xeon).", "ωB97X-D3(BJ) saddle search and vibrations, and single points in four functionals, in PySCF (23 atoms): 4,153 s on 8 vCPUs (AMD EPYC).", "ωB97X-D3(BJ) relaxation of a complex, its vibrations, and single points in four functionals, in PySCF (23 atoms): 6,066 s on 8 vCPUs (Intel Xeon)."]}